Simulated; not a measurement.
{"formula": "FrLiMgTe2", "space_group": "I-4m2", "property": "Bader charges", "method": {"name": "r²SCAN+rVV10, with Bader's analysis of the density", "program": "our DFT code", "known_error": "In our tests on over 100 crystals, our DFT code's and VASP's mean charges of an element differed by 0.01 e in the median, and by about 0.3 e at most, in perchlorates, where our DFT code's match a calculation with all the electrons."}, "notes": ["A Bader charge is not an oxidation state: in a salt it's usually smaller, and in an alloy it also counts how the atoms share the space.", "Our own script averages the atoms' charges, and gives any maximum of the density on a bond between two like atoms of a non-metal or metalloid to those atoms.", "The values leave out spin–orbit coupling.", "The remaining notes are on the crystal's structure and ground state.", "Nearly all the compounds of Fr from which the hull is built are copies of like elements' compounds, so a missing competing phase is likelier than usual.", "The gap in r²SCAN+rVV10 is typically 20 to 30% too narrow, by our tests.", "With spin–orbit coupling a gap in r²SCAN+rVV10 is usually too narrow, so it needn't be nearer the real one than the gap without."], "structure": {"cell": {"a": 4.639, "c": 15.756}, "sites": [["Fr", "2a", 0, 0, 0], ["Li", "2c", 0, 0.5, 0.25], ["Mg", "2d", 0, 0.5, 0.75], ["Te", "4e", 0, 0, 0.3508]], "relaxed_in": "r²SCAN+rVV10", "starting_structure": "a guess, made by putting other elements into another crystal's structure, with its cell estimated from like compounds, by learned potentials and a fit to DFT's volumes"}, "values": {"mean_charges_e": {"Fr": 0.78, "Li": 0.87, "Mg": 1.6, "Te": -1.63}, "mean_basin_volumes_Å3": {"Fr": 44.2, "Li": 3.9, "Mg": 7.4, "Te": 57.0}}, "ground_state": {"method": "r²SCAN+rVV10", "program": "our DFT code", "energy_above_hull_meV_per_atom": 0, "magnetic_order": "none"}, "run_times": {"this_property": ["Our DFT code, r²SCAN+rVV10 single point with Bader charges (5 atoms, 243 k-points): 29 s on 4 vCPUs (Intel Xeon)."]}}